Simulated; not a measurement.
{"formula": "Fr2TlCuF6", "space_group": "Fm-3m", "property": "effective masses", "method": {"name": "r²SCAN without spin–orbit coupling or phonons, as the bare bands' conductivity masses, averaged over each edge's carriers at 300 K", "program": "The DFT code and BoltzTraP2 26.3.1", "known_error": "We have no test on magnets or on bands as narrow as its electrons', whose masses depend strongly on the functional, and whose real carriers often hop as small polarons."}, "notes": ["The distance to the next band is the least at one k-point, among the states within 0.1 eV of the edge.", "The masses are averaged over magnetic domains.", "Spin–orbit coupling on its heavy atoms can change the masses markedly.", "The moments are held in their order, which a real crystal may have lost at 300 K. Another order, even of nearly the same energy, can halve or double a heavy mass.", "The remaining notes are on the crystal's structure and ground state.", "Nearly all the compounds of Fr from which the hull is built are copies of like elements' compounds, so a missing competing phase is likelier than usual.", "r²SCAN can choose the wrong magnetic order, or give one to a crystal that really has none."], "caution": "Some of these results are doubtful; see the notes after them.", "structure": {"cell": {"a": 9.133}, "sites": [["Fr", "8c", 0.25, 0.25, 0.25], ["Tl", "4a", 0, 0, 0], ["Cu", "4b", 0.5, 0.5, 0.5], ["F", "24e", 0.2898, 0, 0]], "relaxed_in": "r²SCAN", "starting_structure": "a guess, made by putting other elements into another crystal's structure, with its cell estimated from like compounds, by learned potentials and a fit to DFT's volumes"}, "values": {"electron_mass_mₑ": 7.9, "electron_density_of_states_mass_mₑ": 19, "effective_density_of_conduction_states_at_300_K_per_cm3": 2.1e+21, "distance_to_the_next_conduction_band_of_its_spin_eV": 0.0, "hole_mass_mₑ": 0.64, "hole_density_of_states_mass_mₑ": 1.4, "effective_density_of_valence_states_at_300_K_per_cm3": 4e+19, "distance_to_the_next_valence_band_of_its_spin_eV": 0.84}, "ground_state": {"method": "r²SCAN", "program": "dft", "energy_above_hull_meV_per_atom": 27, "magnetic_order": "antiferromagnetic"}, "notes_on_the_results": {"notes": ["Two bands of one spin meet at the conduction bottom, to within 5 meV.", "The gap of these bands, 1.02 eV, is well under HSE06's, 2.03, but HSE06 can overstate the gaps of such compounds, so either may be the nearer.", "The magnetic cell is twice as large as the crystal's primitive cell. That folds the bands, so the next band can be the same one, brought from another wavevector.", "The remaining notes are on the crystal's structure and ground state.", "Without a U, the gap in r²SCAN of a compound with moments on an open d shell can be several times too narrow."]}, "run_times": {"this_property": ["r²SCAN single point with band energies, 5 runs (20 atoms, 108 k-points, spin-polarised): from 28 s (bands at 28 k-points) to 4.8 min (bands at 180 k-points) on 16 vCPUs (Intel Xeon), summing to 11 min.", "BoltzTraP2, band interpolation and Boltzmann transport (20 atoms, 8 bands, 352 irreducible k-points): 7 s on 4 vCPUs (AMD EPYC).", "Together these used 2.9 vCPU-hours."]}}